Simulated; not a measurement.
{"formula": "Rb2LiLuSb2", "space_group": "Ibam", "property": "effective masses", "method": {"name": "r²SCAN+rVV10 without spin–orbit coupling or phonons, as the bare bands' conductivity masses, averaged over each edge's carriers at 300 K", "program": "The DFT code and BoltzTraP2 26.3.1", "known_error": "In our tests against HSE06 with spin–orbit coupling, r²SCAN's mean masses were 8% off for the electrons of 12 semiconductors and 13% off for the holes of nine, which were mostly too light."}, "notes": ["A carrier's mass is the harmonic mean over directions.", "The distance to the next band is the least at one k-point, among the states within 0.1 eV of the edge.", "Spin–orbit coupling on its heavy atoms can change the masses markedly.", "Coordinates of k are in the reciprocal axes of the conventional cell.", "The remaining notes are on the crystal's structure and ground state.", "The gap in r²SCAN+rVV10 is typically 20 to 30% too narrow, by our tests."], "structure": {"cell": {"a": 7.152, "b": 16.496, "c": 7.215}, "sites": [["Rb", "8j", 0.2216, 0.1774, 0], ["Li", "4a", 0, 0, 0.25], ["Lu", "4b", 0.5, 0, 0.25], ["Sb", "8j", 0.2434, 0.4056, 0]], "relaxed_in": "r²SCAN+rVV10", "starting_structure": "a guess, made by putting other elements into another crystal's structure, and relaxing or resizing it with learned potentials"}, "values": {"electron_mass_mₑ": 1.3, "electron_masses_by_direction_mₑ": {"along c": 0.63, "along a": 1.6, "along b": 5.9}, "electron_density_of_states_mass_mₑ": 2.3, "effective_density_of_conduction_states_at_300_K_per_cm3": 9e+19, "conduction_bottom_at": "near k = (0.4, 1, 0)", "distance_to_the_next_conduction_band_eV": 0.18, "hole_mass_mₑ": 0.83, "hole_masses_by_direction_mₑ": {"along a": 0.54, "along c": 0.6, "along b": 9.9}, "hole_density_of_states_mass_mₑ": 1.5, "effective_density_of_valence_states_at_300_K_per_cm3": 4.8e+19, "valence_top_at": "near k = (0.49, 0, 0)", "distance_to_the_next_valence_band_eV": 0.57}, "ground_state": {"method": "r²SCAN+rVV10", "program": "dft", "energy_above_hull_meV_per_atom": 0, "magnetic_order": "none"}, "run_times": {"this_property": ["r²SCAN+rVV10 single point with band energies, 5 runs (12 atoms, 32 k-points): from 12 s (bands at 30 k-points) to 53 s (bands at 320 k-points) on 16 vCPUs (Intel Xeon), summing to 3.0 min.", "r²SCAN+rVV10 single point with band energies, 2 runs (12 atoms, 32 k-points): 12 s (bands at 2 k-points) and 21 s (bands at 9 k-points) on 4 vCPUs (Intel Xeon).", "BoltzTraP2, band interpolation and Boltzmann transport (12 atoms, 4 bands, 422 irreducible k-points): 8 s on 4 vCPUs (AMD EPYC).", "Together these used 50 vCPU-minutes."]}}